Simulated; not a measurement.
{"property": "ideal tensile strength", "host": "NbAl3", "host_structure": "D0₂₂", "load": "tension along [0 0 1]", "hydrostatic_pressure_GPa": 8, "series": ["The ideal strength of D0₂₂ NbAl3 in tension along [0 0 1], by pressure"], "definition": "The crystal is stretched along [0 0 1], which is z, with its atoms and the other five stresses relaxed. The x axis is along [1 0 0]. The pressure, which is negative in tension, is applied first and kept. Strains are from that state, and stresses are beyond it. The ideal strength is the first peak of the true stress against the engineering strain, along a path that keeps the cell's periodicity and the symmetry that the load leaves. It is an upper bound for a crystal with no defects, and real ones usually fail far below it.", "method": "r²SCAN, PBEsol and RPBE each relaxed the crystal and followed its own path, in VASP 6.6.1 (a patched build), in a cell of 4 atoms with 3,087 k-points and Methfessel–Paxton smearing of 0.2 eV. All values are from plane waves to 600 eV and the PAW datasets Nb_sv_GW and Al. Stresses were corrected for the basis's Pulay stress. An optimiser of ours relaxed whatever the load's symmetry leaves free, until what was left should change the stress by about 1% or 0.02 GPa, though a point, even the peak, can be some 6% high where the crystal is about to give way. The highest point was then nudged, within that symmetry, and relaxed again more tightly. A fall of under 2% or 0.12 GPa isn't counted as a peak. The peak is the highest calculated point, so its strain can be off by half a step, and its stress can be about 2% low. The runs had no spin, and at the highest stress a start from parallel moments found no lower state. r²SCAN's path was tested near its highest stress, and further back if it was unstable there. The test took the phonons by finite displacements (Phonopy), at the 8 wavevectors of a supercell of 32 atoms with 216 k-points, and long waves in every direction from the elastic constants under that stress. It misses instabilities at other wavevectors, and any that has healed by that strain. Wavevectors are in the conventional cell's reciprocal vectors. A long wave's stiffness isn't given where a phonon at Γ is imaginary. There is no spin–orbit coupling, zero-point motion or temperature.", "known_errors": "Values of this sort haven't been checked against measurements. In a sample of cases, a finer k-mesh with less smearing moved most peaks by under 1%, but several metals' by up to 7%. Where a curve pauses, the mesh can also decide whether that pause counts as the first peak, and so change the value severalfold. Single points in a second code, our DFT code, on the same structures gave most peak stresses within 2%, and all over 1 GPa within 6%. A metal's first slope is less certain than its peak. ", "peak_stress_GPa": {"r2SCAN": 41.5, "PBEsol": 40.3, "RPBE": 36.9}, "agreement": "The methods span 4.6 GPa, or 12% of their mean size.", "strain_at_the_peak_percent": {"r2SCAN": 27.5, "PBEsol": 27.5, "RPBE": 27.5}, "how_the_path_ends": {"r2SCAN, PBEsol and RPBE": "The stress passes through a smooth peak."}, "earlier_instability": "In r²SCAN the path becomes unstable at about 17.5% strain and 37.2 GPa, which is 90% of its highest stress, by a soft phonon at q = (0.5, 0.5, 0). Beyond that the crystal would leave this path. It may fail there, or turn into a less symmetric form that carries more, which wasn't followed.", "unstrained_crystal": {"space_group": "I4/mmm (139)", "conventional_cell_to_which_the_indices_refer": {"r2SCAN": {"a_ang": 3.767, "c_ang": 8.414}, "PBEsol": {"a_ang": 3.759, "c_ang": 8.408}, "RPBE": {"a_ang": 3.802, "c_ang": 8.501}}, "structure_r2SCAN": {"cell_ang": [[-1.883, 1.883, 4.207], [1.883, -1.883, 4.207], [1.883, 1.883, -4.207]], "atoms_ang": ["Nb 0.000 0.000 0.000", "Al 0.000 0.000 4.207", "Al 0.000 1.883 2.103", "Al 1.883 0.000 2.103"]}}, "path_r2SCAN": {"columns": ["strain_percent", "stress_GPa", "enthalpy_meV_per_atom", "volume_change_percent", "strain_along_x_percent", "strain_along_y_percent", "the_Nb–Al_bond_that_stretches_most_ang"], "rows": ["0.0 | -0.01 | 0.0 | 0.0 | 0.0 | 0.0 | 2.823", "1.0 | 3.16 | 1.5 | 0.7 | -0.2 | -0.2 | 2.837", "2.5 | 7.72 | 9.0 | 1.8 | -0.4 | -0.4 | 2.858", "5.0 | 14.7 | 35.0 | 3.6 | -0.7 | -0.7 | 2.895", "7.5 | 21.0 | 76.0 | 5.6 | -0.9 | -0.9 | 2.932", "10.0 | 26.3 | 130.1 | 7.6 | -1.1 | -1.1 | 2.97", "12.5 | 30.8 | 195.2 | 9.6 | -1.3 | -1.3 | 3.009", "15.0 | 34.4 | 269.3 | 11.7 | -1.5 | -1.5 | 3.049", "17.5 | 37.2 | 350.3 | 13.7 | -1.6 | -1.6 | 3.089", "20.0 | 39.2 | 436.2 | 15.7 | -1.8 | -1.8 | 3.129", "22.5 | 40.5 | 525.7 | 17.7 | -2.0 | -2.0 | 3.17", "25.0 | 41.3 | 617.2 | 19.8 | -2.1 | -2.1 | 3.211", "27.5 | 41.5 | 709.5 | 21.8 | -2.3 | -2.3 | 3.253", "30.0 | 41.2 | 801.5 | 23.8 | -2.4 | -2.4 | 3.295", "32.5 | 40.6 | 892.3 | 25.9 | -2.5 | -2.5 | 3.337"]}, "tests_of_stability_r2SCAN": {"columns": ["strain_percent", "lowest_phonon", "stiffness_of_the_softest_long_wave_GPa"], "rows": ["15.0 | 2.20 THz at q = (0.5, 0.5, 0) | 40.7", "17.5 | 0.31 THz at q = (0.5, 0.5, 0) | 31.9", "20.0 | 2.20i THz at q = (0.5, 0.5, 0) | 20.8", "22.5 | 3.19i THz at q = (0.5, 0.5, 0) | –"]}, "path_PBEsol_strain_percent_and_stress_GPa": "0.0 -0.01; 1.0 3.06; 2.5 7.48; 5.0 14.3; 7.5 20.4; 10.0 25.6; 12.5 29.9; 15.0 33.3; 17.5 36.0; 20.0 38.0; 22.5 39.3; 25.0 40.0; 27.5 40.3; 30.0 40.1; 32.5 39.6; 35.0 38.8", "path_RPBE_strain_percent_and_stress_GPa": "0.0 -0.02; 1.0 2.86; 2.5 6.98; 5.0 13.3; 7.5 18.9; 10.0 23.8; 12.5 27.7; 15.0 30.9; 17.5 33.3; 20.0 35.0; 22.5 36.2; 25.0 36.8; 27.5 36.9; 30.0 36.6; 32.5 36.1", "at_the_highest_stress_r2SCAN": {"space_group": "I4/mmm (139)", "stresses_xx_yy_zz_yz_xz_xy_GPa_tension_positive": [-0.04, -0.04, 41.5, 0.0, 0.0, 0.0], "bonds_in_the_cell_with_their_lengths_unstrained_and_here_ang": ["8 Nb–Al: 2.82 to 3.25", "8 Al–Al: 2.82 to 3.25", "4 Nb–Al: 2.66 to 2.60", "4 Al–Al: 2.66 to 2.60"], "structure": {"cell_ang": [[-1.841, 1.841, 5.364], [1.841, -1.841, 5.364], [1.841, 1.841, -5.364]], "atoms_ang": ["Nb 0.000 0.000 0.000", "Al 0.000 0.000 5.364", "Al 0.000 1.841 2.682", "Al 1.841 0.000 2.682"]}}, "run_times": ["r²SCAN relaxation of the crystal, in VASP, 2 runs (4 atoms): 488 to 722 s each on 16 vCPUs (AMD EPYC, Intel Xeon).", "r²SCAN relaxations along the path, in VASP, 2 runs (4 atoms): 845 to 1,353 s each on 16 vCPUs (AMD EPYC).", "r²SCAN single point at the peak, and a trial of moments, in VASP (4 atoms): 544 s on 16 vCPUs (AMD EPYC).", "r²SCAN phonons and stiffness of the unstrained crystal, in VASP (32 atoms): 5,126 s on 32 vCPUs (AMD EPYC).", "r²SCAN phonons and stiffness of the strained crystal, in VASP, 4 runs (32 atoms): 4,755 to 5,611 s each on 32 vCPUs (AMD EPYC, Intel Xeon).", "PBEsol relaxation of the crystal, in VASP (4 atoms): 117 s on 16 vCPUs (AMD EPYC).", "PBEsol relaxations along the path, in VASP (4 atoms): 671 s on 16 vCPUs (AMD EPYC).", "RPBE relaxation of the crystal, in VASP (4 atoms): 114 s on 16 vCPUs (AMD EPYC).", "RPBE relaxations along the path, in VASP (4 atoms): 571 s on 16 vCPUs (Intel Xeon)."]}